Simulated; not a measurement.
{"formula": "FrOCN", "space_group": "Ima2", "property": "effective masses", "method": {"name": "r²SCAN without spin–orbit coupling or phonons, as the bare bands' conductivity masses, averaged over each edge's carriers at 300 K", "program": "The DFT code and BoltzTraP2 26.3.1"}, "notes": ["A carrier's mass is the harmonic mean over directions.", "The distance to the next band is the least at one k-point, among the states within 0.1 eV of the edge.", "Spin–orbit coupling on its heavy atoms can change the masses markedly.", "The remaining notes are on the crystal's structure and ground state.", "Nearly all the compounds of Fr from which the hull is built are copies of like elements' compounds, so a missing competing phase is likelier than usual.", "The gap in r²SCAN is typically 20 to 30% too narrow, by our tests.", "With spin–orbit coupling a gap in r²SCAN is usually too narrow, so it needn't be nearer the real one than the gap without."], "caution": "Some of these results are doubtful; see the notes after them.", "structure": {"cell": {"a": 8.259, "b": 6.593, "c": 6.68}, "sites": [["Fr", "4a", 0, 0, 0], ["C", "4b", 0.25, 0.0018, 0.5014], ["O", "4b", 0.25, 0.1303, 0.3701], ["N", "4b", 0.25, 0.6227, 0.1301]], "relaxed_in": "r²SCAN", "starting_structure": "a guess, made by putting other elements into another crystal's structure, with its cell estimated from like compounds, by learned potentials and a fit to DFT's volumes"}, "values": {"electron_mass_mₑ": 0.48, "electron_masses_by_direction_mₑ": {"along b": 0.45, "along c": 0.46, "along a": 0.55}, "electron_density_of_states_mass_mₑ": 0.48, "effective_density_of_conduction_states_at_300_K_per_cm3": 8.3e+18, "conduction_bottom_at": "Γ", "distance_to_the_next_conduction_band_eV": 1.89, "hole_mass_mₑ": 4.9, "hole_masses_by_direction_mₑ": {"along b": 4.4, "along a": 5.0, "along c": 5.3}, "hole_density_of_states_mass_mₑ": 5.9, "effective_density_of_valence_states_at_300_K_per_cm3": 3.6e+20, "valence_top_at": "Γ", "distance_to_the_next_valence_band_eV": 0.0}, "ground_state": {"method": "r²SCAN", "program": "dft", "energy_above_hull_meV_per_atom": 0, "magnetic_order": "none"}, "notes_on_the_results": {"on_the_method": {"known_error": "We have no test on bands as narrow as its holes', whose masses depend strongly on the functional, and whose real carriers often hop as small polarons, while in our tests the electrons' masses of 12 semiconductors were 8% off HSE06's."}}, "run_times": {"this_property": ["r²SCAN single point with band energies, 2 runs (8 atoms, 4×4×4 k-mesh): 17 s (bands at 58 k-points) and 24 s (bands at 125 k-points) on 4 vCPUs (Intel Xeon).", "r²SCAN single point with band energies, 3 runs (8 atoms, 4×4×4 k-mesh): from 11 s (bands at 280 k-points) to 17 s (bands at 320 k-points) on 16 vCPUs, summing to 41 s.", "BoltzTraP2, band interpolation and Boltzmann transport (8 atoms, 5 bands, 435 irreducible k-points): 6 s on 4 vCPUs (Intel Xeon).", "Together these used 14 vCPU-minutes."]}}